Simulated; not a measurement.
{"subject": "Diffusion of Al along the coincidence interface of Mo(110) with Ti-terminated TiN(111)", "series": ["Solutes and the host's own atoms diffusing along the coincidence interface of Mo(110) with Ti-terminated TiN(111), in which the moving element changes", "Diffusion of Al along interfaces of Mo (bcc), in which the liner or cap changes"], "method": "Plane-wave PAW r²SCAN, at a cutoff of 510 eV, with no spin–orbit coupling, zero-point energy, tunnelling or entropy. The periodic cell has 175 sites and one defect, 7.7 Å from its images. Its size is fixed, as are the atoms at its second interface, 13.5 Å away through the Mo and 9.6 Å on the other side. The perfect crystal's cell has 128 sites, and meshes that are about as dense. A learned potential proposed the defect's forms and the hops between them, some of several atoms at once, from 4.5 Å into the Mo, where heights are negative, to 1.0 Å beyond the interface. The guest wasn't tried on the sites of the TiN or inside that, where it may lie lower. An optimiser of ours then relaxed on r²SCAN's forces the forms that might be lowest, and the forms and saddles of the lowest routes, aiming at 0.03 eV/Å, on 4 k-points and with a Gaussian smearing of 0.25 eV. Those runs had no spin. For some lesser hop it found only a path that stays under the route's top, and no saddle. Hops in which atoms pass from site to site in a ring round the cell were left out. Each relaxed hop was traced from end to end, in steps that move no atom by more than about 1 Å, so a short one may have no points but its ends and its top. No frequencies were calculated. Each energy is a single point on 24 k-points, with a search for lower electronic states, extrapolated from a smearing of 0.15 eV. There the program solves a few k-points and interpolates to the rest, and the search's trials take a coarser mesh. The other methods are such single points on r²SCAN's deciding structures, on 24 k-points, scaled to their own volume of Mo: PBEsol (480 eV, lengths × 0.9932) and RPBE (480 eV, lengths × 1.008). Lengths, charges and moments are r²SCAN's. A route is a chain of hops that carries Al on without end, at least partly along the named direction, and its migration barrier is its highest point over that defect's lowest form. A guest and its vacancy or extra atom travel together, within about half the cell's width, so routes on which they part are left out. Each activation energy counts from the lowest state in its own cell, so where the interface binds the mover it can have a higher one than the crystal and still carry more. An activation energy adds the cost of forming that defect from the lowest state of Al in the same cell, with the host's atoms taken from or given to the perfect crystal.", "known_errors": "In random cases without a gap, a second search, twice as hard and on another potential, changed the easiest direction's value by 0.03 eV on average (2% of the mean value), and by over 0.1 eV in 4 of 32, and the other direction's by 0.02 eV on average (1% of the mean value), and by over 0.1 eV in 3 of 32. In tests, mostly of metals' grain boundaries, a new search in a cell of about twice the area changed the easiest direction's value by 0.15 eV on average (8% of the mean value), and by over 0.1 eV in 7 of 12, and the other direction's by 0.13 eV on average (6% of the mean value), and by over 0.1 eV in 3 of 11. One ordered boundary or interface at 0 K isn't a real one, which is more disordered and has many routes.", "lab_check": "This sort missed its lab check, of activation energies along wires' interfaces. Differences between liners or caps were off by 0.39 eV, or 128% of their measured size. Real liners and caps are often amorphous, and ours are crystals.", "clean_interface": {"method": "r²SCAN", "surface_cells_of_wire_and_partner": [14, 13], "angle_between_their_shortest_lattice_vectors_deg": 0.8, "wire_strain_percent": 0, "partner_principal_strains_percent": [0.2, -2.7], "wire_thickness_A": 13.5, "partner_thickness_A": 9.7, "wire_atoms_in_a_full_layer": 14, "wire_atoms_added_at_the_interface": 0, "wires_outer_layers": [{"atoms": 14, "spacing_from_the_partners_first_layer_A": 2.35}], "pairs_across_the_interface": {"Mo-N": {"shortest_A": 3.59}, "Mo-Ti": {"shortest_A": 2.71, "within_3.77_A": {"pairs_per_nm2": 51.9, "mean_A": 3.07}}}, "work_of_separation_J_m2": 5.09, "work_of_parting_one_layer_within_the_wire_J_m2": 6.05, "found_by": "learned potentials' searches over translations and the number of the wire's atoms, with the lowest forms relaxed in r²SCAN. The orientation and termination were chosen, and the interface was kept sharp."}, "doubts": ["Some of these results are doubtful; see the notes after them."], "in_the_perfect_crystal": [{"defect": "Al on a site", "searched": {"PET-MAD": {"starts": 5, "forms": 1}, "r²SCAN": {"forms": 1}}, "forms": [{"form": "A", "Al": {"neighbours_A": {"Mo": [2.76, 2.76, 2.76, 2.76, 2.76, 2.76, 2.76, 2.76, 3.11, 3.11, 3.11, 3.11, 3.11, 3.11]}, "next_atom_beyond_those_A": 4.46, "Voronoi_volume_A3": 15.9, "from_the_nearest_Mo_site_A": 0.0, "Bader_charge_e": 1.03}, "over_the_lowest_form_eV": {"r²SCAN": 0.0}}], "lowest_form_over_the_lowest_state_of_Al_here_eV": {"r²SCAN": 0.0, "PBEsol": 0.0, "RPBE": 0.0}}, {"defect": "Al in place of Mo, with one Mo vacancy", "searched": {"PET-MAD": {"starts": 25, "forms": 7, "paths": 24}, "r²SCAN": {"forms": 8, "paths": 5, "further_tops_looked_at": 4}}, "forms": [{"form": "A", "Al": {"neighbours_A": {"Mo": [2.73, 2.73, 2.73, 2.78, 2.78, 2.78, 2.86, 3.03, 3.03, 3.03, 3.18, 3.18, 3.18]}, "next_atom_beyond_those_A": 4.33, "Voronoi_volume_A3": 17.6, "from_the_nearest_Mo_site_A": 0.13, "Bader_charge_e": 0.94}, "emptiest_Mo_site_before_it_was_emptied": {"neighbours_A": {"Mo": [2.73, 2.73, 2.73, 2.73, 2.73, 2.73, 2.73, 2.73, 3.15, 3.15, 3.15, 3.15, 3.15, 3.15]}, "next_atom_beyond_those_A": 4.46, "Voronoi_volume_A3": 15.6}, "nearest_atom_to_that_site_now_A": 2.6, "Al_to_that_A": 2.6, "over_the_lowest_form_eV": {"r²SCAN": 0.0}}, {"form": "B", "Al": {"neighbours_A": {"Mo": [2.76, 2.76, 2.76, 2.76, 2.76, 2.76, 2.76, 2.77, 3.11, 3.11, 3.11, 3.11, 3.11, 3.11]}, "next_atom_beyond_those_A": 4.46, "Voronoi_volume_A3": 15.9, "from_the_nearest_Mo_site_A": 0.01, "Bader_charge_e": 1.02}, "emptiest_Mo_site_before_it_was_emptied": {"neighbours_A": {"Mo": [2.73, 2.73, 2.73, 2.73, 2.73, 2.73, 2.73, 2.73, 3.15, 3.15, 3.15, 3.15, 3.15, 3.15]}, "next_atom_beyond_those_A": 4.46, "Voronoi_volume_A3": 15.6}, "nearest_atom_to_that_site_now_A": 2.7, "Al_to_that_A": 5.22, "over_the_lowest_form_eV": {"r²SCAN": 0.08}}, {"form": "C", "Al": {"neighbours_A": {"Mo": [2.76, 2.76, 2.76, 2.76, 2.76, 2.76, 2.76, 2.76, 3.1, 3.1, 3.1, 3.1, 3.11]}, "next_atom_beyond_those_A": 4.44, "Voronoi_volume_A3": 16.2, "from_the_nearest_Mo_site_A": 0.0, "Bader_charge_e": 0.92}, "emptiest_Mo_site_before_it_was_emptied": {"neighbours_A": {"Mo": [2.73, 2.73, 2.73, 2.73, 2.73, 2.73, 2.73, 2.73, 3.15, 3.15, 3.15, 3.15, 3.15, 3.15]}, "next_atom_beyond_those_A": 4.46, "Voronoi_volume_A3": 15.6}, "nearest_atom_to_that_site_now_A": 2.71, "Al_to_that_A": 3.15, "over_the_lowest_form_eV": {"r²SCAN": 0.32}}], "lowest_form_over_the_lowest_state_of_Al_here_eV": {"r²SCAN": 2.97, "PBEsol": 2.9, "RPBE": 2.68}, "main_hops": [{"hop": 1, "between_forms": ["A", "A"], "atoms_that_move_A": [["Al", 2.47]], "Al_at_the_top": {"neighbours_A": {"Mo": [2.66, 2.66, 2.66, 2.66, 2.66, 2.66]}, "next_atom_beyond_those_A": 3.39, "Voronoi_volume_A3": 19.4, "Bader_charge_e": 1.1}, "top_over_its_two_ends_eV": {"r²SCAN": [0.77, 0.77]}, "top_over_the_lowest_form_eV": {"r²SCAN": 0.77}}, {"hop": 2, "between_forms": ["A", "C"], "atoms_that_move_A": [["Mo", 2.68]], "Mo_at_the_top": {"neighbours_A": {"Mo": [2.64, 2.65, 2.66, 2.69, 2.69], "Al": [2.7]}, "next_atom_beyond_those_A": 3.28, "Voronoi_volume_A3": 19.2, "Bader_charge_e": -0.08}, "top_over_its_two_ends_eV": {"r²SCAN": [1.48, 1.16]}, "top_over_the_lowest_form_eV": {"r²SCAN": 1.48}}], "lowest_route_in_any_direction": {"hops_in_a_repeat": 5, "repeat_A": 2.74, "highest_hop": 2, "migration_barrier_eV": {"r²SCAN": 1.48, "PBEsol": 1.38, "RPBE": 1.31}}}, {"defect": "Al as an interstitial, or on a site beside an interstitial Mo atom", "not_calculated": "The learned potential put this defect's forms, and any routes that it found, over 1 eV above another's."}], "at_the_interface": [{"defect": "Al on a site", "searched": {"PET-MAD": {"starts": 44, "forms": 28}, "r²SCAN": {"forms": 14}}, "forms": [{"form": "A", "Al": {"height_A": -1.21, "neighbours_A": {"Mo": [2.7, 2.72, 2.73, 2.73, 2.78, 2.8, 3.06, 3.08, 3.11, 3.22], "Ti": [2.75, 3.04, 3.1]}, "next_atom_beyond_those_A": 3.57, "Voronoi_volume_A3": 16.4, "from_the_nearest_Mo_site_A": 0.06, "Bader_charge_e": 0.54}, "over_the_lowest_form_eV": {"r²SCAN": 0.0}}, {"form": "B", "Al": {"height_A": -1.16, "neighbours_A": {"Mo": [2.71, 2.74, 2.77, 2.77, 2.8, 2.81, 3.06, 3.09, 3.12, 3.15], "Ti": [2.77, 2.91, 3.07]}, "next_atom_beyond_those_A": 3.76, "Voronoi_volume_A3": 16.4, "from_the_nearest_Mo_site_A": 0.08, "Bader_charge_e": 0.49}, "over_the_lowest_form_eV": {"r²SCAN": 0.05}}, {"form": "C", "Al": {"height_A": -1.21, "neighbours_A": {"Mo": [2.71, 2.73, 2.73, 2.73, 2.78, 2.8, 3.07, 3.07, 3.13, 3.21], "Ti": [2.75, 2.98, 3.2]}, "next_atom_beyond_those_A": 3.58, "Voronoi_volume_A3": 16.5, "from_the_nearest_Mo_site_A": 0.12, "Bader_charge_e": 0.54}, "over_the_lowest_form_eV": {"r²SCAN": 0.06}}], "lowest_form_over_the_lowest_state_of_Al_here_eV": {"r²SCAN": 0.0, "PBEsol": 0.0, "RPBE": 0.0}}, {"defect": "Al in place of Mo, with one Mo vacancy", "searched": {"PET-MAD": {"starts": 312, "forms": 302, "paths": 808}, "r²SCAN": {"forms": 60, "paths": 31, "further_tops_looked_at": 34}}, "forms": [{"form": "A", "Al": {"height_A": -1.17, "neighbours_A": {"Mo": [2.69, 2.74, 2.78, 2.8, 2.89, 2.96, 3.11, 3.2, 3.29], "Ti": [2.72, 2.96, 3.2]}, "next_atom_beyond_those_A": 3.56, "Voronoi_volume_A3": 18.6, "from_the_nearest_Mo_site_A": 0.19, "Bader_charge_e": 0.39}, "emptiest_Mo_site_before_it_was_emptied": {"height_A": -1.2, "neighbours_A": {"Mo": [2.66, 2.69, 2.71, 2.71, 2.73, 2.75, 3.13, 3.14, 3.15, 3.22], "Ti": [2.72, 3.0, 3.15]}, "next_atom_beyond_those_A": 3.6, "Voronoi_volume_A3": 16.1}, "nearest_atom_to_that_site_now_A": 2.5, "Al_to_that_A": 2.5, "over_the_lowest_form_eV": {"r²SCAN": 0.0}}, {"form": "B", "Al": {"height_A": -1.17, "neighbours_A": {"Mo": [2.71, 2.74, 2.79, 2.8, 2.89, 2.97, 3.12, 3.2, 3.34], "Ti": [2.73, 2.92, 3.31]}, "next_atom_beyond_those_A": 3.56, "Voronoi_volume_A3": 18.7, "from_the_nearest_Mo_site_A": 0.12, "Bader_charge_e": 0.37}, "emptiest_Mo_site_before_it_was_emptied": {"height_A": -1.21, "neighbours_A": {"Mo": [2.68, 2.68, 2.69, 2.71, 2.74, 2.75, 3.12, 3.14, 3.19, 3.22], "Ti": [2.73, 3.05, 3.12]}, "next_atom_beyond_those_A": 3.61, "Voronoi_volume_A3": 16.2}, "nearest_atom_to_that_site_now_A": 2.57, "Al_to_that_A": 2.57, "over_the_lowest_form_eV": {"r²SCAN": 0.02}}, {"form": "C", "Al": {"height_A": -1.18, "neighbours_A": {"Mo": [2.68, 2.74, 2.76, 2.77, 2.81, 3.05, 3.05, 3.12, 3.26], "Ti": [2.78, 2.88, 3.09]}, "next_atom_beyond_those_A": 3.73, "Voronoi_volume_A3": 17.8, "from_the_nearest_Mo_site_A": 0.08, "Bader_charge_e": 0.36}, "emptiest_Mo_site_before_it_was_emptied": {"height_A": -1.19, "neighbours_A": {"Mo": [2.68, 2.7, 2.72, 2.73, 2.74, 2.76, 3.12, 3.15, 3.2, 3.22], "Ti": [2.74, 2.94, 3.27]}, "next_atom_beyond_those_A": 3.61, "Voronoi_volume_A3": 16.4}, "nearest_atom_to_that_site_now_A": 2.55, "Al_to_that_A": 2.81, "over_the_lowest_form_eV": {"r²SCAN": 0.03}}, {"form": "D", "Al": {"height_A": -3.36, "neighbours_A": {"Mo": [2.74, 2.74, 2.76, 2.76, 2.77, 2.79, 2.8, 2.81, 3.01, 3.01, 3.1, 3.12, 3.12, 3.17]}, "next_atom_beyond_those_A": 4.41, "Voronoi_volume_A3": 15.9, "from_the_nearest_Mo_site_A": 0.08, "Bader_charge_e": 0.95}, "emptiest_Mo_site_before_it_was_emptied": {"height_A": -1.19, "neighbours_A": {"Mo": [2.68, 2.7, 2.72, 2.73, 2.74, 2.76, 3.12, 3.15, 3.2, 3.22], "Ti": [2.74, 2.94, 3.27]}, "next_atom_beyond_those_A": 3.61, "Voronoi_volume_A3": 16.4}, "nearest_atom_to_that_site_now_A": 2.47, "Al_to_that_A": 4.38, "over_the_lowest_form_eV": {"r²SCAN": 0.42}}, {"form": "E", "Al": {"height_A": -3.41, "neighbours_A": {"Mo": [2.72, 2.73, 2.77, 2.77, 2.77, 2.77, 2.85, 2.99, 3.02, 3.04, 3.13, 3.15, 3.21]}, "next_atom_beyond_those_A": 4.34, "Voronoi_volume_A3": 17.4, "from_the_nearest_Mo_site_A": 0.11, "Bader_charge_e": 0.86}, "emptiest_Mo_site_before_it_was_emptied": {"height_A": -3.43, "neighbours_A": {"Mo": [2.71, 2.71, 2.72, 2.72, 2.72, 2.73, 2.74, 2.77, 3.13, 3.13, 3.13, 3.14, 3.16, 3.16]}, "next_atom_beyond_those_A": 4.44, "Voronoi_volume_A3": 15.6}, "nearest_atom_to_that_site_now_A": 2.61, "Al_to_that_A": 2.61, "over_the_lowest_form_eV": {"r²SCAN": 0.43}}, {"form": "F", "Al": {"height_A": -3.4, "neighbours_A": {"Mo": [2.72, 2.73, 2.74, 2.77, 2.78, 2.81, 2.85, 2.99, 3.01, 3.05, 3.12, 3.16, 3.2]}, "next_atom_beyond_those_A": 4.32, "Voronoi_volume_A3": 17.4, "from_the_nearest_Mo_site_A": 0.1, "Bader_charge_e": 0.88}, "emptiest_Mo_site_before_it_was_emptied": {"height_A": -3.43, "neighbours_A": {"Mo": [2.7, 2.71, 2.72, 2.72, 2.73, 2.73, 2.74, 2.78, 3.13, 3.13, 3.14, 3.15, 3.16, 3.16]}, "next_atom_beyond_those_A": 4.43, "Voronoi_volume_A3": 15.6}, "nearest_atom_to_that_site_now_A": 2.62, "Al_to_that_A": 2.62, "over_the_lowest_form_eV": {"r²SCAN": 0.45}}], "lowest_form_over_the_lowest_state_of_Al_here_eV": {"r²SCAN": 2.66, "PBEsol": 2.61, "RPBE": 2.39}, "main_hops": [{"hop": 1, "between_forms": ["E", "F"], "atoms_that_move_A": [["Al", 2.51]], "Al_at_the_top": {"height_A": -3.4, "neighbours_A": {"Mo": [2.64, 2.64, 2.65, 2.65, 2.67, 2.67]}, "next_atom_beyond_those_A": 3.37, "Voronoi_volume_A3": 19.3, "Bader_charge_e": 1.14}, "top_over_its_two_ends_eV": {"r²SCAN": [0.83, 0.81]}, "top_over_the_lowest_form_eV": {"r²SCAN": 1.26}}, {"hop": 2, "between_forms": ["one that isn't listed", "one that isn't listed"], "atoms_that_move_A": [["Mo", 2.59]], "Mo_at_the_top": {"height_A": -2.48, "neighbours_A": {"Mo": [2.6, 2.64, 2.65, 2.74, 2.79], "Al": [2.7]}, "next_atom_beyond_those_A": 3.18, "Voronoi_volume_A3": 18.9, "Bader_charge_e": -0.08}, "top_over_the_lowest_form_eV": {"r²SCAN": 1.41}}, {"hop": 3, "between_forms": ["one that isn't listed", "one that isn't listed"], "atoms_that_move_A": [["Mo", 2.66]], "Mo_at_the_top": {"height_A": -2.49, "neighbours_A": {"Mo": [2.63, 2.65, 2.67, 2.68, 2.74], "Al": [2.66]}, "next_atom_beyond_those_A": 3.22, "Voronoi_volume_A3": 19.0, "Bader_charge_e": -0.17}, "top_over_the_lowest_form_eV": {"r²SCAN": 1.42}}, {"hop": 4, "between_forms": ["one that isn't listed", "one that isn't listed"], "atoms_that_move_A": [["Mo", 2.72]], "Mo_at_the_top": {"height_A": -2.6, "neighbours_A": {"Mo": [2.62, 2.63, 2.65, 2.67, 2.87, 3.04, 3.1, 3.21], "Al": [2.77]}, "next_atom_beyond_those_A": 3.48, "Voronoi_volume_A3": 19.1, "Bader_charge_e": -0.0}, "top_over_the_lowest_form_eV": {"r²SCAN": 1.43}}, {"hop": 5, "between_forms": ["F", "D"], "atoms_that_move_A": [["Mo", 2.65]], "Mo_at_the_top": {"height_A": -2.55, "neighbours_A": {"Mo": [2.63, 2.63, 2.64, 2.65, 2.73, 2.78]}, "next_atom_beyond_those_A": 3.11, "Voronoi_volume_A3": 18.7, "Bader_charge_e": 0.07}, "top_over_its_two_ends_eV": {"r²SCAN": [1.03, 1.06]}, "top_over_the_lowest_form_eV": {"r²SCAN": 1.48}}], "lowest_route_along_[-111]": {"hops_in_a_repeat": 22, "repeat_A": {"[-111]": 7.28, "[1-12]": 2.57}, "highest_hop": 5, "migration_barrier_eV": {"r²SCAN": 1.48, "PBEsol": 1.47, "RPBE": 1.37}}, "lowest_route_along_[1-12]": {"hops_in_a_repeat": 22, "repeat_A": {"[-111]": 7.28, "[1-12]": 2.57}, "highest_hop": 5, "migration_barrier_eV": {"r²SCAN": 1.48, "PBEsol": 1.47, "RPBE": 1.37}}}, {"defect": "Al as an interstitial, or on a site beside an interstitial Mo atom", "searched": {"PET-MAD": {"starts": 333, "forms": 106, "paths": 931}, "r²SCAN": {"forms": 16, "paths": 14, "further_tops_looked_at": 13}}, "forms": [{"form": "A", "Al": {"height_A": -0.57, "neighbours_A": {"Mo": [2.29, 2.32, 2.46, 2.47], "Ti": [2.46, 2.46]}, "next_atom_beyond_those_A": 2.79, "Voronoi_volume_A3": 12.9, "from_the_nearest_Mo_site_A": 1.61, "Bader_charge_e": 0.6}, "over_the_lowest_form_eV": {"r²SCAN": 0.0}}, {"form": "B", "Al": {"height_A": -0.59, "neighbours_A": {"Mo": [2.29, 2.32, 2.47, 2.47], "Ti": [2.46, 2.48]}, "next_atom_beyond_those_A": 2.76, "Voronoi_volume_A3": 12.9, "from_the_nearest_Mo_site_A": 1.49, "Bader_charge_e": 0.6}, "host_atoms_well_off_their_sites": 1, "over_the_lowest_form_eV": {"r²SCAN": 0.02}}, {"form": "C", "Al": {"height_A": -0.59, "neighbours_A": {"Mo": [2.29, 2.33, 2.45, 2.46], "Ti": [2.46, 2.5]}, "next_atom_beyond_those_A": 2.78, "Voronoi_volume_A3": 12.9, "from_the_nearest_Mo_site_A": 1.47, "Bader_charge_e": 0.65}, "host_atoms_well_off_their_sites": 1, "over_the_lowest_form_eV": {"r²SCAN": 0.05}}, {"form": "D", "Al": {"height_A": -1.28, "neighbours_A": {"Mo": [2.34, 2.43, 2.49, 2.66, 2.67, 2.7, 2.83], "Ti": [2.68]}, "next_atom_beyond_those_A": 3.24, "Voronoi_volume_A3": 14.5, "from_the_nearest_Mo_site_A": 0.83, "Bader_charge_e": 1.08}, "Mo_atom_farthest_off_a_site": {"height_A": -1.05, "neighbours_A": {"Mo": [2.31, 2.52, 2.63, 2.88], "Al": [2.34], "Ti": [2.77, 2.77]}, "next_atom_beyond_those_A": 2.98, "Voronoi_volume_A3": 14.8, "from_the_nearest_Mo_site_A": 1.31}, "Al_to_that_A": 2.34, "host_atoms_well_off_their_sites": 2, "over_the_lowest_form_eV": {"r²SCAN": 0.5}}, {"form": "E", "Al": {"height_A": -1.23, "neighbours_A": {"Mo": [2.33, 2.42, 2.48, 2.67, 2.69, 2.73, 2.87], "Ti": [2.68]}, "next_atom_beyond_those_A": 3.14, "Voronoi_volume_A3": 14.5, "from_the_nearest_Mo_site_A": 0.86, "Bader_charge_e": 1.08}, "Mo_atom_farthest_off_a_site": {"height_A": -1.09, "neighbours_A": {"Mo": [2.3, 2.51, 2.61, 2.88], "Al": [2.33], "Ti": [2.78, 2.84]}, "next_atom_beyond_those_A": 2.95, "Voronoi_volume_A3": 14.7, "from_the_nearest_Mo_site_A": 1.37}, "Al_to_that_A": 2.33, "host_atoms_well_off_their_sites": 2, "over_the_lowest_form_eV": {"r²SCAN": 0.63}}, {"form": "F", "Al": {"height_A": -0.68, "neighbours_A": {"Mo": [2.27, 2.35, 2.43, 2.51, 2.71], "Ti": [2.45, 2.59]}, "next_atom_beyond_those_A": 3.04, "Voronoi_volume_A3": 13.3, "from_the_nearest_Mo_site_A": 1.17, "Bader_charge_e": 0.69}, "Mo_atom_farthest_off_a_site": {"height_A": -1.1, "neighbours_A": {"Al": [2.27], "Mo": [2.43, 2.47, 2.49, 2.52], "Ti": [2.62]}, "next_atom_beyond_those_A": 3.05, "Voronoi_volume_A3": 14.4, "from_the_nearest_Mo_site_A": 1.22}, "Al_to_that_A": 2.27, "host_atoms_well_off_their_sites": 1, "over_the_lowest_form_eV": {"r²SCAN": 0.71}}, {"form": "G", "Al": {"height_A": -1.13, "neighbours_A": {"Mo": [2.39, 2.49, 2.51, 2.77, 2.78, 2.86, 3.01], "Ti": [2.68, 3.03]}, "next_atom_beyond_those_A": 3.18, "Voronoi_volume_A3": 15.5, "from_the_nearest_Mo_site_A": 0.51, "Bader_charge_e": 0.99}, "Mo_atom_farthest_off_a_site": {"height_A": -0.92, "neighbours_A": {"Mo": [2.28, 2.32, 2.59, 2.66], "Al": [2.39], "Ti": [2.56, 2.83]}, "next_atom_beyond_those_A": 3.09, "Voronoi_volume_A3": 14.0, "from_the_nearest_Mo_site_A": 1.57}, "Al_to_that_A": 2.39, "host_atoms_well_off_their_sites": 1, "over_the_lowest_form_eV": {"r²SCAN": 0.76}}], "lowest_form_over_the_lowest_state_of_Al_here_eV": {"r²SCAN": 4.21, "PBEsol": 4.19, "RPBE": 3.96}, "main_hops": [{"hop": 1, "between_forms": ["D", "F"], "atoms_that_move_A": [["Al", 1.88], ["Mo", 1.69], ["Mo", 1.46], ["Mo", 1.02], ["Mo", 0.98]], "Al_at_the_top": {"height_A": -0.69, "neighbours_A": {"Mo": [2.25, 2.41, 2.42, 2.64, 2.74], "Ti": [2.42, 2.71, 2.77]}, "next_atom_beyond_those_A": 3.39, "Voronoi_volume_A3": 13.7, "Bader_charge_e": 0.73}, "top_over_its_two_ends_eV": {"r²SCAN": [0.5, 0.3]}, "top_over_the_lowest_form_eV": {"r²SCAN": 1.01}}, {"hop": 2, "between_forms": ["one that isn't listed", "one that isn't listed"], "atoms_that_move_A": [["Mo", 1.47], ["Mo", 1.25], ["Mo", 1.1], ["Mo", 1.0]], "Mo_at_the_top": {"height_A": -1.11, "neighbours_A": {"Mo": [2.24, 2.37, 2.5, 2.6, 2.81], "Ti": [2.83]}, "next_atom_beyond_those_A": 2.91, "Voronoi_volume_A3": 14.8, "Bader_charge_e": -0.54}, "top_over_the_lowest_form_eV": {"r²SCAN": 1.02}}, {"hop": 3, "between_forms": ["E", "F"], "atoms_that_move_A": [["Mo", 1.52], ["Al", 1.48], ["Mo", 1.44], ["Mo", 1.14]], "Al_at_the_top": {"height_A": -1.1, "neighbours_A": {"Mo": [2.4, 2.4, 2.5, 2.62, 2.7, 2.79], "Ti": [2.68, 2.93]}, "next_atom_beyond_those_A": 3.01, "Voronoi_volume_A3": 14.5, "Bader_charge_e": 1.19}, "top_over_its_two_ends_eV": {"r²SCAN": [0.42, 0.34]}, "top_over_the_lowest_form_eV": {"r²SCAN": 1.05}}, {"hop": 4, "between_forms": ["G", "D"], "atoms_that_move_A": [["Mo", 2.14], ["Mo", 2.0], ["Mo", 1.98], ["Mo", 1.88]], "Mo_at_the_top": {"height_A": -1.19, "neighbours_A": {"Mo": [2.28, 2.39, 2.56, 2.58, 2.68]}, "next_atom_beyond_those_A": 2.94, "Voronoi_volume_A3": 15.0, "Bader_charge_e": -0.41}, "top_over_its_two_ends_eV": {"r²SCAN": [0.34, 0.6]}, "top_over_the_lowest_form_eV": {"r²SCAN": 1.1}}], "lowest_route_along_[-111]": {"highest_hop": 4, "migration_barrier_eV": {"r²SCAN": 1.1, "PBEsol": 1.07, "RPBE": 1.05}}, "lowest_route_along_[1-12]": {"highest_hop": 4, "migration_barrier_eV": {"r²SCAN": 1.1, "PBEsol": 1.07, "RPBE": 1.05}}}], "result": {"in the perfect crystal": {"carried_in_r²SCAN_by": "Al in place of Mo, with one Mo vacancy", "activation_energy_eV": {"r²SCAN": 4.45, "PBEsol": 4.27, "RPBE": 3.99}}, "along [-111]": {"carried_in_r²SCAN_by": "Al in place of Mo, with one Mo vacancy", "activation_energy_eV": {"r²SCAN": 4.14, "PBEsol": 4.08, "RPBE": 3.76}}, "along [1-12]": {"carried_in_r²SCAN_by": "Al in place of Mo, with one Mo vacancy", "activation_energy_eV": {"r²SCAN": 4.14, "PBEsol": 4.08, "RPBE": 3.76}}, "segregation_energy_eV_negative_if_bound": {"r²SCAN": -0.13, "PBEsol": -0.1, "RPBE": -0.12}, "easiest_top_over_the_lowest_state_in_the_perfect_crystal_eV": {"r²SCAN": 4.01, "PBEsol": 3.98, "RPBE": 3.64}, "easiest_direction_less_the_perfect_crystal_eV": {"r²SCAN": -0.31, "PBEsol": -0.2, "RPBE": -0.23}, "agreement": "The methods agree on the sign. In r²SCAN, PBEsol and RPBE the activation energy is lower along the interface. They span 0.11 eV, or 35% of the largest.", "with_the_segregation_energy_counted": {"about": "That difference plus the segregation energy is the change in the activation energy of the flux of Al, while it's dilute and in equilibrium with the perfect crystal. A strongly bound one soon fills its sites, and then gains less.", "easiest_direction_less_the_perfect_crystal_eV": {"r²SCAN": -0.44, "PBEsol": -0.3, "RPBE": -0.35}, "agreement": "The methods agree on the sign. In r²SCAN, PBEsol and RPBE that flux has a lower activation energy along the interface. They span 0.14 eV, or 32% of the largest."}, "log10_rates": {"about": "The common logarithm of (kT/h) exp(−E/kT), per second, with that activation energy as E. The prefactor is assumed, and entropies and correlation are left out, so it may be off by a few powers of ten.", "at_100_C": {"easiest direction": {"r²SCAN": -43.0, "PBEsol": -42.2, "RPBE": -37.9, "spread": 5.1}, "perfect crystal": {"r²SCAN": -47.2, "PBEsol": -44.8, "RPBE": -41.0, "spread": 6.2}}, "at_400_C": {"easiest direction": {"r²SCAN": -17.8, "PBEsol": -17.4, "RPBE": -15.0, "spread": 2.8}, "perfect crystal": {"r²SCAN": -20.2, "PBEsol": -18.8, "RPBE": -16.7, "spread": 3.5}}}}, "structures": {"of": "Al in place of Mo, with one Mo vacancy, at the interface, relaxed in r²SCAN", "cell_A": [[7.2762, 2.5725, 0.0], [-1.819, 12.8626, 0.0], [1.4082, 1.3979, 23.1221]], "interface_at_z_A": 11.56, "symbols": "N N N N N N N N N N N N N Ti Ti Ti Ti Ti Ti Ti Ti Ti Ti Ti Ti Ti Mo Mo Mo Mo Mo Mo Mo Mo Mo Mo Mo Mo Mo Mo Ti Ti Ti Ti Ti Ti Ti Ti Ti Ti Ti Ti Ti N N N N N N N N N N N N N Ti Ti Ti Ti Ti Ti Ti Ti Ti Ti Ti Ti Ti N N N N N N N N N N N N N Ti Ti Ti Ti Ti Ti Ti Ti Ti Ti Ti Ti Ti Mo Mo Mo Mo Mo Mo Mo Mo Mo Mo Mo Mo Mo Mo Mo Mo Mo Mo Mo Mo Mo Mo Mo Mo Mo Mo Mo Mo Mo Mo Mo Mo Mo Mo Mo Mo Mo Mo Mo Mo Mo Mo Mo Mo Mo Mo Mo Mo Mo Mo Mo Mo Mo Mo Mo Mo Mo Mo Mo Mo Mo Mo Mo Mo Mo Mo Mo Mo Al", "lowest_form_A": [[0.02, 13.75, 18.85], [1.5, 11.16, 18.86], [6.19, 3.46, 18.85], [5.85, 13.73, 18.86], [7.36, 11.15, 18.87], [1.68, 6.02, 18.86], [2.94, 13.74, 18.85], [4.42, 11.15, 18.86], [5.99, 8.58, 18.86], [7.6, 6.03, 18.85], [3.03, 8.58, 18.87], [4.64, 6.02, 18.85], [3.26, 3.46, 18.85], [1.85, 2.61, 20.04], [1.47, 12.88, 20.05], [6.18, 5.19, 20.03], [5.85, 15.46, 20.05], [-0.0, 10.3, 20.05], [1.55, 7.74, 20.03], [4.77, 2.6, 20.05], [4.37, 12.88, 20.05], [5.86, 10.31, 20.04], [7.5, 7.76, 20.02], [2.92, 10.3, 20.05], [4.52, 7.74, 20.02], [3.21, 5.19, 20.02], [-0.44, 14.19, 22.39], [3.23, 3.9, 22.43], [2.43, 6.52, 22.39], [1.53, 9.12, 22.4], [0.56, 11.66, 22.37], [5.93, 3.9, 22.41], [5.13, 6.5, 22.4], [4.26, 9.12, 22.4], [3.32, 11.68, 22.38], [2.31, 14.2, 22.38], [7.82, 6.48, 22.42], [6.98, 9.1, 22.39], [6.07, 11.69, 22.39], [5.07, 14.22, 22.37], [4.38, 12.89, 12.72], [6.01, 10.3, 12.75], [1.45, 12.91, 12.75], [3.03, 10.28, 12.76], [4.67, 7.74, 12.74], [6.18, 5.18, 12.73], [0.03, 10.29, 12.69], [1.7, 7.75, 12.75], [3.27, 5.18, 12.73], [4.71, 2.61, 12.72], [0.34, 5.17, 12.73], [1.8, 2.6, 12.72], [5.76, 15.48, 12.72], [2.96, 12.03, 13.9], [4.54, 9.47, 13.92], [0.01, 12.03, 13.86], [1.57, 9.47, 13.91], [3.18, 6.91, 13.91], [4.7, 4.32, 13.93], [5.92, 12.04, 13.91], [0.23, 6.9, 13.91], [1.78, 4.33, 13.92], [3.26, 1.74, 13.93], [6.12, 6.91, 13.91], [7.61, 4.32, 13.92], [4.36, 14.6, 13.93], [2.92, 13.74, 15.12], [4.46, 11.18, 15.12], [-0.02, 13.74, 15.11], [1.51, 11.18, 15.1], [3.09, 8.61, 15.14], [4.64, 6.04, 15.13], [5.87, 13.75, 15.1], [0.15, 8.61, 15.13], [1.7, 6.04, 15.13], [3.22, 3.46, 15.13], [6.03, 8.62, 15.13], [7.57, 6.04, 15.13], [6.15, 3.46, 15.13], [1.48, 12.88, 16.39], [3.01, 10.32, 16.38], [5.83, 15.46, 16.39], [0.07, 10.32, 16.39], [1.63, 7.74, 16.39], [3.2, 5.17, 16.38], [4.42, 12.89, 16.39], [5.96, 10.32, 16.39], [7.53, 7.74, 16.38], [1.79, 2.6, 16.38], [4.58, 7.74, 16.38], [6.14, 5.17, 16.38], [4.72, 2.6, 16.39], [1.47, 14.6, 17.65], [2.97, 12.02, 17.65], [7.63, 4.32, 17.65], [0.05, 12.02, 17.65], [1.56, 9.44, 17.64], [3.12, 6.88, 17.64], [4.4, 14.6, 17.65], [5.9, 12.01, 17.64], [7.45, 9.44, 17.64], [1.75, 4.31, 17.65], [4.5, 9.44, 17.64], [6.08, 6.88, 17.64], [4.69, 4.32, 17.65], [4.6, 14.1, 1.48], [0.95, 1.24, 1.5], [0.06, 3.82, 1.53], [6.44, 8.96, 1.5], [5.51, 11.54, 1.47], [1.86, 14.1, 1.49], [2.77, 3.82, 1.52], [1.89, 6.39, 1.51], [0.97, 8.97, 1.48], [0.05, 11.54, 1.47], [5.5, 3.81, 1.51], [4.61, 6.39, 1.53], [3.71, 8.97, 1.49], [2.78, 11.54, 1.47], [3.69, 12.82, 3.72], [5.51, 15.39, 3.72], [6.43, 5.1, 3.74], [5.5, 7.67, 3.73], [4.6, 10.25, 3.71], [0.96, 12.82, 3.72], [1.88, 2.52, 3.74], [0.96, 5.1, 3.74], [0.05, 7.68, 3.72], [-0.86, 10.25, 3.72], [4.6, 2.52, 3.73], [3.7, 5.1, 3.74], [2.78, 7.68, 3.72], [1.87, 10.25, 3.71], [2.78, 11.53, 5.94], [4.6, 14.1, 5.96], [5.52, 3.8, 5.99], [4.6, 6.38, 5.96], [3.69, 8.96, 5.95], [0.05, 11.53, 5.96], [0.97, 1.23, 5.98], [0.05, 3.81, 5.97], [6.41, 8.97, 5.97], [5.51, 11.54, 5.95], [1.86, 14.09, 5.98], [2.78, 3.8, 5.98], [1.87, 6.38, 5.96], [0.96, 8.96, 5.94], [1.85, 10.23, 8.13], [3.71, 12.84, 8.17], [4.62, 2.54, 8.21], [3.68, 5.1, 8.2], [2.76, 7.67, 8.17], [-0.83, 10.24, 8.2], [5.56, 15.37, 8.23], [6.42, 5.09, 8.2], [5.49, 7.66, 8.18], [4.55, 10.26, 8.18], [1.01, 12.79, 8.23], [1.88, 2.51, 8.21], [0.94, 5.09, 8.2], [0.02, 7.67, 8.15], [0.91, 8.97, 10.39], [1.93, 14.17, 10.4], [2.77, 3.81, 10.41], [1.78, 6.37, 10.39], [5.52, 11.55, 10.36], [4.7, 14.13, 10.38], [5.54, 3.82, 10.41], [4.54, 6.34, 10.39], [3.64, 8.95, 10.39], [1.02, 1.22, 10.4], [7.29, 6.36, 10.4], [6.34, 8.93, 10.38], [2.63, 11.57, 10.39]], "top_of_the_easiest_route_A": [[0.02, 13.75, 18.85], [1.5, 11.16, 18.86], [6.19, 3.46, 18.85], [5.85, 13.73, 18.86], [7.36, 11.15, 18.87], [1.68, 6.02, 18.86], [2.94, 13.74, 18.85], [4.42, 11.15, 18.86], [5.99, 8.58, 18.86], [7.6, 6.03, 18.85], [3.03, 8.58, 18.87], [4.64, 6.02, 18.85], [3.26, 3.46, 18.85], [1.85, 2.61, 20.04], [1.47, 12.88, 20.05], [6.18, 5.19, 20.03], [5.85, 15.46, 20.05], [-0.0, 10.3, 20.05], [1.55, 7.74, 20.03], [4.77, 2.6, 20.05], [4.37, 12.88, 20.05], [5.86, 10.31, 20.04], [7.5, 7.76, 20.02], [2.92, 10.3, 20.05], [4.52, 7.74, 20.02], [3.21, 5.19, 20.02], [-0.44, 14.19, 22.39], [3.23, 3.9, 22.43], [2.43, 6.52, 22.39], [1.53, 9.12, 22.4], [0.56, 11.66, 22.37], [5.93, 3.9, 22.41], [5.13, 6.5, 22.4], [4.26, 9.12, 22.4], [3.32, 11.68, 22.38], [2.31, 14.2, 22.38], [7.82, 6.48, 22.42], [6.98, 9.1, 22.39], [6.07, 11.69, 22.39], [5.07, 14.22, 22.37], [4.31, 12.88, 12.72], [5.95, 10.32, 12.62], [1.42, 12.89, 12.73], [2.98, 10.29, 12.76], [4.64, 7.75, 12.74], [6.18, 5.17, 12.72], [0.04, 10.32, 12.75], [1.66, 7.74, 12.73], [3.25, 5.18, 12.73], [4.7, 2.59, 12.72], [0.32, 5.18, 12.72], [1.8, 2.59, 12.73], [5.79, 15.44, 12.71], [2.93, 12.02, 13.94], [4.52, 9.47, 13.89], [0.0, 12.03, 13.93], [1.55, 9.46, 13.92], [3.15, 6.9, 13.9], [4.69, 4.32, 13.92], [5.87, 12.03, 13.85], [0.18, 6.91, 13.88], [1.76, 4.33, 13.91], [3.25, 1.74, 13.93], [6.1, 6.9, 13.9], [7.61, 4.31, 13.92], [4.35, 14.59, 13.92], [2.9, 13.75, 15.13], [4.46, 11.17, 15.11], [-0.03, 13.74, 15.12], [1.5, 11.17, 15.14], [3.06, 8.61, 15.13], [4.62, 6.05, 15.13], [5.83, 13.74, 15.11], [0.1, 8.6, 15.1], [1.68, 6.04, 15.12], [3.21, 3.46, 15.12], [6.02, 8.62, 15.11], [7.56, 6.04, 15.13], [6.14, 3.46, 15.12], [1.47, 12.88, 16.39], [3.0, 10.31, 16.39], [5.82, 15.46, 16.39], [0.06, 10.31, 16.39], [1.61, 7.74, 16.38], [3.18, 5.18, 16.38], [4.4, 12.88, 16.39], [5.94, 10.31, 16.38], [7.52, 7.74, 16.37], [1.78, 2.6, 16.38], [4.57, 7.74, 16.38], [6.13, 5.17, 16.38], [4.71, 2.6, 16.39], [1.47, 14.6, 17.66], [2.97, 12.02, 17.65], [7.63, 4.32, 17.65], [0.04, 12.02, 17.65], [1.56, 9.43, 17.64], [3.12, 6.87, 17.64], [4.4, 14.6, 17.65], [5.9, 12.01, 17.64], [7.44, 9.44, 17.63], [1.74, 4.31, 17.64], [4.5, 9.44, 17.64], [6.07, 6.88, 17.64], [4.69, 4.31, 17.65], [4.62, 14.11, 1.48], [0.97, 1.25, 1.5], [0.07, 3.83, 1.53], [6.46, 8.97, 1.5], [5.54, 11.55, 1.49], [1.88, 14.11, 1.5], [2.79, 3.83, 1.52], [1.91, 6.4, 1.52], [1.0, 8.98, 1.49], [0.07, 11.55, 1.47], [5.52, 3.82, 1.51], [4.63, 6.4, 1.53], [3.73, 8.98, 1.5], [2.8, 11.55, 1.48], [3.73, 12.83, 3.72], [5.55, 15.39, 3.73], [6.46, 5.12, 3.74], [5.54, 7.7, 3.74], [4.65, 10.26, 3.73], [1.0, 12.83, 3.72], [1.91, 2.54, 3.73], [0.99, 5.13, 3.75], [0.09, 7.69, 3.73], [-0.82, 10.26, 3.72], [4.63, 2.54, 3.73], [3.73, 5.12, 3.74], [2.82, 7.7, 3.74], [1.91, 10.26, 3.72], [2.86, 11.56, 5.94], [4.66, 14.13, 5.95], [5.56, 3.83, 5.97], [4.64, 6.41, 5.97], [3.72, 9.02, 6.02], [0.13, 11.54, 5.98], [1.01, 1.25, 5.96], [0.09, 3.82, 5.97], [6.44, 9.0, 6.0], [5.56, 11.54, 5.96], [1.92, 14.12, 5.95], [2.82, 3.82, 5.98], [1.93, 6.39, 5.95], [1.03, 8.98, 5.93], [3.75, 12.85, 8.15], [4.68, 2.53, 8.2], [3.72, 5.09, 8.2], [2.82, 7.66, 8.18], [-0.76, 10.26, 8.13], [5.59, 15.38, 8.2], [6.46, 5.1, 8.2], [5.52, 7.69, 8.19], [1.05, 12.86, 8.18], [1.93, 2.53, 8.2], [0.99, 5.09, 8.2], [0.16, 7.69, 8.1], [0.72, 8.91, 10.39], [2.97, 11.58, 10.42], [2.02, 14.13, 10.41], [2.81, 3.79, 10.41], [1.82, 6.32, 10.38], [5.0, 10.68, 9.02], [4.82, 14.06, 10.35], [5.58, 3.8, 10.41], [4.56, 6.34, 10.4], [3.5, 8.87, 10.41], [0.26, 11.55, 10.34], [1.07, 1.25, 10.42], [7.32, 6.33, 10.39], [6.36, 8.86, 10.37], [2.03, 10.26, 8.22]]}, "notes_on_the_results": {"doubts": ["For Al as an interstitial, or on a site beside an interstitial Mo atom, at the interface: its highest hop along [-111] moves 4 atoms at once, by 8.0 Å in all, in a cell only 7.7 Å wide, so its barrier may depend on that width.", "For Al as an interstitial, or on a site beside an interstitial Mo atom, at the interface: its highest hop along [1-12] moves 4 atoms at once, by 8.0 Å in all, in a cell only 7.7 Å wide, so its barrier may depend on that width."]}, "run_times": ["search for forms and paths on the learned potential PET-MAD, 43 runs (127 to 176 atoms): 2 to 2,615 s each on 8 vCPUs (AMD EPYC, AMD EPYC 9755, Intel Xeon).", "search for forms and paths on the learned potential PET-MAD, 3 runs (174 to 176 atoms): 55 to 6,855 s each on 16 vCPUs (AMD EPYC, AMD EPYC 9755, Intel Xeon).", "r²SCAN relaxations of forms, paths and saddles in the DFT code, 115 runs (174 to 176 atoms): 228 to 10,522 s each on 16 vCPUs (AMD EPYC, AMD EPYC 9755, Intel Xeon, Intel Xeon 6975P-C, Intel Xeon Platinum 8488C).", "r²SCAN single point, with a search for lower electronic states, in the DFT code, 29 runs (127 to 176 atoms): 35 to 68 s each on one H100.", "r²SCAN single point, with a search for lower electronic states, in the DFT code, 3 runs (128 to 175 atoms): 387 to 1,714 s each on 16 vCPUs (AMD EPYC, AMD EPYC 9755, Intel Xeon 6975P-C).", "PBEsol stresses of the perfect crystal, for its lattice, in the DFT code (1 atoms): 5 s on 16 vCPUs (AMD EPYC).", "PBEsol single point, with a search for lower electronic states, in the DFT code, 13 runs (127 to 176 atoms): 28 to 37 s each on one H100.", "RPBE stresses of the perfect crystal, for its lattice, in the DFT code (1 atoms): 4 s on 16 vCPUs (AMD EPYC).", "RPBE single point, with a search for lower electronic states, in the DFT code, 13 runs (127 to 176 atoms): 21 to 38 s each on one H100.", "r²SCAN relaxations of forms, paths and saddles in the DFT code, 35 runs (174 atoms): 18 to 55 s each on one H100.", "force constants on the learned potential PET-MAD, from which DFT's optimiser starts, 25 runs (174 atoms): 43 to 96 s each on 8 vCPUs (AMD EPYC 9755).", "r²SCAN single point, with a search for lower electronic states, in the DFT code (175 atoms): 56 s on one H200.", "PBEsol single point, with a search for lower electronic states, in the DFT code (175 atoms): 27 s on one H200.", "RPBE single point, with a search for lower electronic states, in the DFT code (175 atoms): 27 s on one H200.", "r²SCAN relaxations of forms, paths and saddles in the DFT code, 17 runs (127 to 128 atoms): 373 to 1,670 s each on 8 vCPUs (AMD EPYC, AMD EPYC 9755, Intel Xeon).", "PBEsol single point, with a search for lower electronic states, in the DFT code (128 atoms): 217 s on 16 vCPUs (AMD EPYC).", "RPBE single point, with a search for lower electronic states, in the DFT code (128 atoms): 160 s on 16 vCPUs (AMD EPYC)."]}